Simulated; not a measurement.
{"property": "segregation of a dopant, solute or vacancy to a planar fault", "host": "SiC", "host_structure": "4H", "fault": "quadruple Shockley stacking fault (4,4) on (0 0 0 1)", "guest": "As on a site of C, at a charge of +1", "series": ["Guests on sites of C at the quadruple Shockley stacking fault (4,4) on (0 0 0 1) in 4H-SiC"], "definition": "A segregation energy is that of the cell with the guest at a site, less that with it at the reference, 13.5 Å from the fault's middle. A negative one means that the fault binds the guest. The fault's numbers are Zhdanov's, counted towards the Si face. The cell has a uniform background of opposite charge, and no free carriers. The record is for this charge alone, which needn't be the stable one. The fault is polar: in r²SCAN an electron's potential energy steps by −0.251 eV across it, as the height rises towards the cation face. So a positive guest lies 0.251 eV higher anywhere above the fault, until free carriers screen the step. Its energies are shifted to count from the crystal on the other side, with the repeated cell's own field taken out. Every method takes r²SCAN's step, so they agree more than they otherwise would. The perfect crystal has two unlike sites, and the reference is the lower, which is cubic. Far from the fault the hexagonal one lies 0.000 eV higher in r²SCAN, and that much of such a site's energy isn't the fault's doing.", "method": "r²SCAN in VASP 6.6.1, with plane waves and PAW, in a fixed periodic cell of 288 sites, in which the faults lie 30 Å apart and the guest 10.7 Å from its images. The learned potential PET-MAD, which knows no charge, relaxed 24 starts, with the guest or its neighbours pushed off each site. r²SCAN relaxed every atom, from each ideal site, shaken and without symmetry. It took the PAW files C, Si and As, and our own optimiser moved the atoms. Any Bader charges are critic2's, on VASP's grid, and any moments are within the PAW spheres. The plane waves had a cutoff of 500 eV, with Gaussian smearing of 0.01 eV, and energies are taken to zero width. The k-mesh was 2×2×1, shifted off Γ. Each final structure was run with and without spin, unless it had closed shells and a gap of over 0.4 eV, and the lower state kept. HSE06 and PBEsol repeated the main sites as single points on r²SCAN's structures, at 500 and 500 eV. The structures were scaled by 1.001 for PBEsol, which brings the pure host to that functional's own volume. HSE06 began from r²SCAN's spin, at the one k-point (¼, ¼, ¼) and with a coarser grid for the orbitals, and its energies add r²SCAN's change from those to its own mesh and grid. There is no spin–orbit coupling, and no vibration or temperature. Neighbours are listed out to 2.30 Å, or to 1.22 times the nearest one's distance if that is more. The clean fault's and the perfect crystal's values are from smaller cells, with their own meshes and cutoffs. VASP's warning BRMIX is harmless where it comes from starting a charged cell with neutral atoms' densities.", "known_errors": "No segregation energy has been checked against a measurement. Wider or longer cells moved ten guests' energies by 0.003 eV (3%) on average, and at most by 0.019. A search with about three times the starts, and harder shakes, changed one of 32 cases drawn at random by over 0.01 eV: an interstitial H, by 0.08. None of those guests had a lone pair. Any checks and tests that are quoted were made in another program, our DFT code, on like cells. On 33 cases in semiconductors, the two programs' segregation energies differed on average by 0.005 eV (2%) in r²SCAN and 0.004 (2%) in HSE06, and at most by 0.04 of 1.5 eV.", "segregation_energy_on_the_site_nearest_the_fault's_middle_eV": {"r2SCAN": 0.129, "HSE06": 0.138, "PBEsol": 0.135}, "agreement": "The methods agree on the sign. They span 0.009, or 7% of their mean size.", "lowest_site_near_the_fault": {"height_ang": -4.09, "segregation_energy_eV": {"r2SCAN": 0.106, "HSE06": 0.106, "PBEsol": 0.113}}, "sites": [{"height_ang": 0.95, "segregation_energy_eV": {"r2SCAN": 0.129, "HSE06": 0.138, "PBEsol": 0.135}, "r2SCAN": {"without_the_guest": {"stacking": "hexagonal", "neighbours_ang": "3 Si at 1.883, 1 Si at 1.893"}, "neighbours_ang": "3 Si at 2.191, 1 Si at 2.207", "move_off_the_site_ang": 0.01, "bader_charge_e": -1.9, "gap_on_a_mesh_that_misses_the_band_edges_eV": 2.12}}, {"height_ang": -1.58, "segregation_energy_eV": {"r2SCAN": 0.17, "HSE06": 0.173, "PBEsol": 0.172}, "r2SCAN": {"without_the_guest": {"stacking": "cubic", "neighbours_ang": "4 Si at 1.885"}, "neighbours_ang": "4 Si at 2.194", "move_off_the_site_ang": 0.02, "bader_charge_e": -1.9, "gap_on_a_mesh_that_misses_the_band_edges_eV": 2.08}}, {"height_ang": 3.46, "segregation_energy_eV": {"r2SCAN": 0.131}, "r2SCAN": {"without_the_guest": {"stacking": "cubic", "neighbours_ang": "4 Si at 1.884"}, "neighbours_ang": "3 Si at 2.191, 1 Si at 2.205", "move_off_the_site_ang": 0.02, "bader_charge_e": -1.9, "gap_on_a_mesh_that_misses_the_band_edges_eV": 1.99}}, {"height_ang": -4.09, "segregation_energy_eV": {"r2SCAN": 0.106, "HSE06": 0.106, "PBEsol": 0.113}, "r2SCAN": {"without_the_guest": {"stacking": "cubic", "neighbours_ang": "3 Si at 1.883, 1 Si at 1.888"}, "neighbours_ang": "3 Si at 2.190, 1 Si at 2.198", "move_off_the_site_ang": 0.01, "bader_charge_e": -1.9, "gap_on_a_mesh_that_misses_the_band_edges_eV": 2.01}}, {"height_ang": 13.52, "role": "the reference", "stands_at_eV": 0.251, "r2SCAN": {"without_the_guest": {"stacking": "cubic", "neighbours_ang": "4 Si at 1.885"}, "neighbours_ang": "3 Si at 2.195, 1 Si at 2.201", "move_off_the_site_ang": 0.04, "bader_charge_e": -1.9, "gap_on_a_mesh_that_misses_the_band_edges_eV": 2.42}}, {"height_ang": -14.15, "segregation_energy_eV": {"r2SCAN": 0.0}, "r2SCAN": {"without_the_guest": {"stacking": "hexagonal", "neighbours_ang": "3 Si at 1.883, 1 Si at 1.892"}, "neighbours_ang": "3 Si at 2.191, 1 Si at 2.207", "move_off_the_site_ang": 0.01, "bader_charge_e": -1.9, "gap_on_a_mesh_that_misses_the_band_edges_eV": 2.48}}], "clean_fault_r2SCAN": {"energy_mJ_per_m2": -4.2, "expansion_along_the_normal_ang": -0.015, "volume_for_each_site_ang3": 10.31}, "perfect_crystal_r2SCAN": {"space_group": "P6_3mc (186)", "unstrained_cell_to_which_the_indices_refer": {"a_ang": 3.076, "b_ang": 3.076, "c_ang": 10.071, "alpha": 90.0, "beta": 90.0, "gamma": 120.0}, "bulk_modulus_at_fixed_shape_and_sites_GPa": 228, "unstrained_gap_on_its_own_denser_mesh_eV": 2.61}, "structures_r2SCAN": {"about": "The atoms are those nearest the guest, in Å from it, with z along the fault's normal.", "cell_ang": [[9.228, -5.328, 0.0], [0.0, 10.655, 0.0], [0.0, 0.0, 30.199]], "at_a_height_of_0.95_ang": ["As 0.000 0.000 0.000", "Si -1.785 -1.030 0.745", "Si 0.000 2.061 0.744", "Si 1.785 -1.030 0.744", "Si 0.000 0.000 -2.207", "C 1.574 -2.712 0.005", "C 1.562 2.720 0.005", "C 3.137 -0.007 0.005", "C -1.575 -2.713 0.005", "C -3.137 -0.007 0.005", "C -1.562 2.720 0.005", "C -1.572 -0.907 2.583", "C 1.572 -0.907 2.582", "C 0.000 1.815 2.582", "C -1.570 -0.906 -2.588", "C 0.000 1.813 -2.588", "C 1.570 -0.906 -2.588"], "at_the_reference": ["As 0.000 0.000 0.000", "Si -1.779 1.027 0.773", "Si 0.000 -2.054 0.773", "Si 1.779 1.027 0.773", "Si 0.000 0.000 -2.201", "C -1.574 -0.908 -2.540", "C 1.574 -0.908 -2.540", "C 0.000 1.818 -2.540", "C 3.137 0.002 0.037", "C -1.567 -2.718 0.037", "C 1.568 -2.718 0.037", "C -3.137 0.002 0.037", "C 1.570 2.717 0.037", "C -1.570 2.716 0.037", "C -1.571 0.908 2.617", "C 0.000 -1.815 2.617", "C 1.572 0.908 2.617", "Si 0.000 0.000 3.192"]}, "run_times": ["r²SCAN relaxation of the perfect crystal, in VASP (8 atoms): 614 s on 16 vCPUs (AMD EPYC).", "r²SCAN relaxation of a fault, with single points of it and of the perfect crystal, in VASP, 2 runs (24 to 48 atoms): 314 to 863 s each on 32 vCPUs (AMD EPYC).", "a search of a guest's sites and forms on the learned potential PET-MAD (288 atoms): 239 s on 16 vCPUs (AMD EPYC).", "r²SCAN runs of the wide cell without a guest, in VASP, 2 runs (288 atoms): 858 to 7,071 s each on 32 vCPUs (AMD EPYC).", "r²SCAN relaxation and single point of a guest at one site, in VASP, 6 runs (288 atoms): 3,769 to 7,456 s each on 32 vCPUs (AMD EPYC, Intel Xeon).", "HSE06 single points on r²SCAN's structures, in VASP, 4 runs (288 atoms): 2,574 to 3,764 s each on 32 vCPUs (AMD EPYC).", "PBEsol search for the perfect crystal's volume, in VASP (8 atoms): 41 s on 16 vCPUs (AMD EPYC).", "PBEsol single points on r²SCAN's structures, in VASP, 4 runs (288 atoms): 407 to 600 s each on 32 vCPUs (AMD EPYC)."]}